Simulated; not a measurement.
{"formula": "CuNb4S8", "space_group": "P6_3/mmc", "property": "plasma frequency and Fermi velocity", "method": {"name": "r²SCAN", "program": "The DFT code and BoltzTraP2 26.3.1", "known_error": "In our tests on 28 metals, its plasma frequencies missed the measured ones by 13% in the median and were mostly too high, most of all in the magnets Fe and FeSn, at 1.7 and 2.6 times the measured."}, "notes": ["BoltzTraP2 interpolated the bands from 56 irreducible k-points. The sums over the Fermi surface are at 300 K, without spin–orbit coupling. The plasma frequency is Drude's, unscreened. All electrons are taken to have one mean free path λ, which isn't calculated. Correlations that make electrons heavier are left out."], "caution": "The crystal's structure or ground state is in some doubt; see the notes after the results.", "values": {"plasma_frequency_eV": 1.78, "rms_fermi_velocity_1e5_m_per_s": 1.96, "resistivity_times_mean_free_path_1e-16_ohm_m2": 33.9, "lowest_plasma_frequency_eV": 1.15, "highest_plasma_frequency_eV": 2.02, "resistivity_times_mean_free_path_along_best_axis_1e-16_ohm_m2": 27.5, "resistivity_times_mean_free_path_along_worst_axis_1e-16_ohm_m2": 63.4}, "structure": {"cell": {"a": 6.711, "c": 12.16}, "sites": [["Cu", "2a", 0, 0, 0], ["Nb", "2b", 0, 0, 0.25], ["Nb", "6h", 0.4929, 0.9858, 0.25], ["S", "4f", "1/3", "2/3", 0.1179], ["S", "12k", 0.1684, 0.3368, 0.6236]], "relaxed_in": "r²SCAN", "starting_structure": "a guess, made by putting other elements into another crystal's structure, and relaxing or resizing it with learned potentials"}, "ground_state": {"method": "r²SCAN", "program": "dft", "energy_above_hull_meV_per_atom": 12, "magnetic_order": "none", "kind_of_order_is_decided_in_this_method": false}, "notes_on_the_results": {"notes": ["The plasma frequency is 2.02 eV in the ab plane and 1.15 along c, with a root mean square of 1.78. On their own k-mesh, these sums have 0.57 states per eV and atom at the Fermi level.", "The resistivity times λ is 27.5 × 10⁻¹⁶ Ω m² in the ab plane and 63.4 along c, with a harmonic mean of 33.9.", "The remaining notes are on the crystal's structure and ground state.", "The crystal lies 12 meV per atom above another structure of this formula, one from our own calculations in space group P1.", "The magnetic order is undecided, since the lowest states are too close to rank with confidence."]}, "run_times": {"this_property": ["r²SCAN single point with band energies, 3 runs (26 atoms, 144 k-points): from 14 s (bands at 24 k-points) to 77 s (bands at 320 k-points) on 16 vCPUs (AMD EPYC), summing to 1.9 min.", "BoltzTraP2, band interpolation and Boltzmann transport, 2 runs (26 atoms, 9 bands): 3 s (24 irreducible k-points) and 3 s (56 irreducible k-points) on 4 vCPUs (AMD EPYC).", "Together these used 30 vCPU-minutes."]}}